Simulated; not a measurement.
{"property": "nucleation of a metal on a surface: a small cluster, flat against heaped", "metal": "Sn", "atoms": 6, "substrate": "a free monolayer of MoS₂, with one top S in 16 missing", "series": ["Sn clusters on a free monolayer of MoS₂, with one top S in 16 missing, by the number of atoms", "Clusters of 6 atoms on a free monolayer of MoS₂, with one top S in 16 missing, by the metal", "Clusters of 6 Sn atoms, by the substrate"], "slab": "The sheet has the bulk crystal's lattice, and one atom is held so that it can't drift. Its cell has 47 atoms.", "method": "Plane-wave PAW DFT, with a dipole correction, a 2×2 k-mesh and 0.03 eV of Gaussian smearing, from which the energies are extrapolated to none. r²SCAN+rVV10 (cutoff 450 eV) chose the structures. PBEsol (420 eV) and rev-vdW-DF2 (420 eV) relaxed those again wherever they give a value, with no wider search. All are on r²SCAN+rVV10's lattice. HSE06+D3(BJ) (420 eV) gives single points on r²SCAN+rVV10's structures. In the DFT code each final energy had a search for lower electronic states with collinear spins, which doesn't try every magnetic order. There is no spin–orbit, zero-point or thermal term, and no vibrations were calculated. The free atom is in each method's lowest state, which needn't be the real atom's.", "search": "The learned potentials PET-MAD-S v1.6.0 and PET-OMat-S v1.0.0 (with D3) and a third one relaxed 490 random, grown and altered starts, and any that split or came within 4.3 Å of its periodic image was dropped. r²SCAN+rVV10 at 450 eV on a 1×1 k-mesh shifted off Γ began to relax 22 of their low structures, and went on with 8, of which 4 had the full settings. A potential also chose some of the relaxations' steps, but every structure here ends on DFT's own forces (at most 0.06 eV/Å, or 0.08 in the other relaxed methods).", "definitions": "A cluster is heaped if an atom sits on top of others, or stands over 1.2 Å above one and clearly further from the slab, so an upright one counts. Any other is called flat, and can be tilted, puckered or even three-dimensional. Either may be a saddle. One under which a bond of the slab has parted counts apart, as reacted. Reactions, alloying and defects weren't searched for. But for their difference, the energies are of the lower of flat and heaped, and a positive binding is a gain.", "known_errors": "This method missed our own marks against measurements. In r²SCAN+rVV10, dimers' binding on metals had a median error of 47% (0.09 eV; always guessing the measured median gives 34%), too strong in 6 of 14, with the right sign in 10 of 11 changes over 0.1 eV. Lone atoms' binding, nearly all on metals, had a median error of 26% (0.53 eV; always guessing the measured median gives 15%), too strong in 21 of 26, with the right sign in 48 of 62 changes over 0.1 eV. Whether the flat cluster of six is the lower gave the observed wetting in 50 of 59 pairs, and wrongly said 'wets' in 9 and 'does not wet' in 0, while guessing that metals alone are wetted gets 50. No nitride, silica or passivated face was among these. A search of twice the effort from another seed, on 25 random pairs of this sort, ended over 0.1 eV lower for 8 of 129 structures and as much higher for 1 (by at most 1.2 eV, or 11% of that one's binding against free atoms). It found 6 forms that the first hadn't, and missed 3. With a denser mesh (and a metal one layer thicker) or a wider sheet, the binding per atom of 12 clusters of four against free atoms moved by at most 0.09 eV (2%). Heaped less flat moved by at most 0.11 eV (10% of its mean size), but for one case whose new search missed the lowest heap, by 2.0 eV.", "doubts": ["The lone adatom sits in the cell's one vacancy, so a binding against lone adatoms or smaller clusters sets one cluster on one vacancy against parts that each have their own. It's far weaker than the binding of an atom that arrives over the perfect sheet, and a negative value doesn't mean that the atoms repel.", "Some of these results are doubtful; see the notes after them."], "note": "Its flat form's atoms differ in height by 2.0 Å, so that form isn't a level layer.", "energies_eV": {"heaped less flat, for the whole cluster (positive if flat is lower)": {"r²SCAN+rVV10": -0.91, "PBEsol": -0.99, "rev-vdW-DF2": -0.8, "HSE06+D3(BJ)": -0.66}, "binding per atom, against lone adatoms": {"r²SCAN+rVV10": -0.43, "PBEsol": -0.38, "rev-vdW-DF2": -0.36, "HSE06+D3(BJ)": -0.71}, "binding of the last atom, against a lone adatom": {"r²SCAN+rVV10": -0.82, "PBEsol": -0.62, "rev-vdW-DF2": -0.68}, "binding per atom, against free atoms": {"r²SCAN+rVV10": 3.03, "PBEsol": 3.22, "rev-vdW-DF2": 2.99, "HSE06+D3(BJ)": 3.28}, "binding against two clusters, of 4 and 2 atoms": {"r²SCAN+rVV10": 0.09, "PBEsol": -0.1, "rev-vdW-DF2": 0.07, "HSE06+D3(BJ)": -0.7}, "binding against two clusters, of 3 and 3 atoms": {"r²SCAN+rVV10": 0.57, "PBEsol": 0.35, "rev-vdW-DF2": 0.5}}, "agreement_on_the_sign": {"heaped less flat, for the whole cluster (positive if flat is lower)": "all 4 methods agree", "binding per atom, against lone adatoms": "all 4 methods agree"}, "structures_in_r²SCAN+rVV10": {"surface_cell_ang": [[12.69, 0.0], [-6.35, 10.99]], "flat": {"shape": "three-dimensional", "raised_atoms": 0, "distances_between_neighbours_ang": [2.96, 2.97, 3.04, 3.04, 3.15, 3.3, 3.31, 3.53], "each_atom's_nearest_in_the_slab_ang": ["S 2.62", "S 2.58", "S 2.68", "S 2.65", "S 2.63", "Mo 2.85, Mo 2.85, Mo 2.87, S 3.21, S 3.22, S 3.22"], "heights_over_the_clean_slab's_highest_atom_but_H_ang": [2.51, 2.45, 2.59, 2.58, 2.54, 0.58], "largest_move_of_a_slab_atom_but_H_ang": 0.13, "bader_charge_e": 1.55, "atoms'_Hirshfeld_moments_muB": [0.0, 0.0, 0.0, 0.0, 0.0, 0.0], "moment_of_the_cell_muB": 0.0, "highest_filled_and_lowest_empty_level_on_the_mesh_from_the_vacuum_eV": [-4.2, -3.76], "binding_within_the_cluster_lifted_off_and_frozen_eV": 12.0, "binding_of_that_frozen_cluster_to_the_slab_eV": 5.26, "distance_to_its_periodic_image_ang": 6.1, "atoms_from_its_middle_ang": ["Sn -0.92 -1.33 0.31", "Sn 0.94 1.41 0.24", "Sn 2.05 -1.42 0.38", "Sn -0.58 3.94 0.37", "Sn -2.36 1.48 0.33", "Sn 0.86 -4.07 -1.63"], "nearest_slab_atoms_ang": ["S 0.85 1.42 -2.34", "S -0.73 -1.34 -2.30", "S -2.30 1.42 -2.30", "S -0.71 4.13 -2.27", "S 2.40 -1.33 -2.27", "Mo 0.86 -5.93 -3.79", "Mo 2.47 -3.15 -3.80", "Mo -0.76 -3.16 -3.81", "S 4.02 -4.08 -2.23", "S 2.44 -6.82 -2.22", "S -0.74 -6.81 -2.23", "S -2.31 -4.08 -2.24"]}, "heaped": {"shape": "three-dimensional", "raised_atoms": 2, "distances_between_neighbours_ang": [2.87, 2.88, 2.89, 2.94, 2.94, 2.95, 3.01, 3.13, 3.14], "each_atom's_nearest_in_the_slab_ang": ["S 2.66", "Mo 2.74, Mo 2.77, Mo 2.78", "S 2.84", "S 2.77", "S 3.87", "S 4.86"], "heights_over_the_clean_slab's_highest_atom_but_H_ang": [2.47, 0.44, 2.51, 2.64, 3.17, 4.6], "largest_move_of_a_slab_atom_but_H_ang": 0.17, "bader_charge_e": 1.06, "atoms'_Hirshfeld_moments_muB": [0.0, 0.0, 0.0, 0.0, 0.0, 0.0], "moment_of_the_cell_muB": 0.0, "highest_filled_and_lowest_empty_level_on_the_mesh_from_the_vacuum_eV": [-4.82, -3.68], "binding_within_the_cluster_lifted_off_and_frozen_eV": 13.89, "binding_of_that_frozen_cluster_to_the_slab_eV": 4.29, "distance_to_its_periodic_image_ang": 7.4, "atoms_from_its_middle_ang": ["Sn -2.89 -0.80 -0.17", "Sn 0.98 -1.21 -2.20", "Sn 2.54 0.32 -0.13", "Sn -1.29 1.66 0.01", "Sn -0.11 -1.20 0.53", "Sn 0.77 1.23 1.96"], "nearest_slab_atoms_ang": ["S -2.23 -1.18 -2.71", "Mo 0.97 -3.08 -4.21", "S -0.62 1.56 -2.68", "Mo 2.60 -0.25 -4.24", "Mo -0.66 -0.24 -4.23", "S 2.56 1.57 -2.68", "S 2.57 -3.95 -2.66", "S -0.63 -3.96 -2.66", "S 4.17 -1.19 -2.70"]}}, "states_in_HSE06+D3(BJ)": {"flat": {"moment_of_the_cell_muB": 0.0, "highest_filled_and_lowest_empty_level_on_the_mesh_from_the_vacuum_eV": [-4.25, -3.52]}, "heaped": {"moment_of_the_cell_muB": 0.0, "highest_filled_and_lowest_empty_level_on_the_mesh_from_the_vacuum_eV": [-4.95, -3.45]}, "clean slab": {"band_edges_from_the_vacuum_on_a_3x3_mesh_through_Gamma_eV": [-6.25, -4.62]}, "D3's_part_of_heaped_less_flat_which_can_jump_with_coordination_eV": 0.49}, "lone_adatom": {"binding_against_the_free_atom_eV": {"r²SCAN+rVV10": 3.46, "PBEsol": 3.6, "rev-vdW-DF2": 3.35, "HSE06+D3(BJ)": 3.99}, "in_r²SCAN+rVV10": {"each_atom's_nearest_in_the_slab_ang": ["Mo 2.99, Mo 2.99, Mo 2.99, S 3.22, S 3.22, S 3.22"], "heights_over_the_clean_slab's_highest_atom_but_H_ang": [0.73], "largest_move_of_a_slab_atom_but_H_ang": 0.08, "bader_charge_e": 0.51, "atoms'_Hirshfeld_moments_muB": [0.2], "moment_of_the_cell_muB": 2.0, "highest_filled_and_lowest_empty_level_on_the_mesh_from_the_vacuum_eV": [-5.59, -5.0]}}, "free_atom's_unpaired_electrons": {"r²SCAN+rVV10": 2.0, "PBEsol": 2.0, "rev-vdW-DF2": 2.0, "HSE06+D3(BJ)": 2.0}, "clean_slab_in_r²SCAN+rVV10": {"band_edges_from_the_vacuum_on_a_3x3_mesh_through_Gamma_eV": [-6.02, -4.85]}, "other_runs": "Those of the lone adatom, the clean slab and the other references are in this pair's record of two atoms, and each smaller cluster's in its own.", "notes_on_the_results": {"doubts": ["The program questioned the state or energy of the free atom in PBEsol (fractionally_occupied_shell) and the free atom in rev-vdW-DF2 (fractionally_occupied_shell)."]}, "run_times": ["relaxations with a learned potential, and not DFT, 5 runs (53 atoms): 1 to 29 s each on one shared H100.", "search for a cluster's structures on the learned potential PET-MAD-S v1.6.0 (53 atoms): 349 s on 8 vCPUs (AMD EPYC).", "search for a cluster's structures on the learned potential PET-OMat-S v1.0.0 (53 atoms): 183 s on 8 vCPUs (AMD EPYC).", "r²SCAN+rVV10 points of a first look at a cluster, in the DFT code, 9 runs (53 atoms): 87 to 222 s each on 8 vCPUs (AMD EPYC 9755, Intel Xeon).", "r²SCAN+rVV10 points of a first look at a cluster (first steps chosen on PET-MAD-S v1.6.0, corrected to them), in the DFT code, 6 runs (53 atoms): 104 to 238 s each on 8 vCPUs (AMD EPYC 9755, Intel Xeon).", "r²SCAN+rVV10 points of a first look at a cluster (first steps chosen on PET-OMat-S v1.0.0, corrected to them), in the DFT code, 7 runs (53 atoms): 103 to 323 s each on 8 vCPUs (AMD EPYC 9755, Intel Xeon).", "r²SCAN+rVV10 points that relax a cluster, in the DFT code, 4 runs (53 atoms): 56 to 353 s each on 8 vCPUs (Intel Xeon).", "r²SCAN+rVV10 points that relax a cluster (first steps chosen on PET-MAD-S v1.6.0, corrected to them), in the DFT code, 2 runs (53 atoms): 50 to 64 s each on 8 vCPUs (AMD EPYC).", "r²SCAN+rVV10 points that relax a cluster (first steps chosen on PET-OMat-S v1.0.0, corrected to them), in the DFT code (53 atoms): 58 s on 8 vCPUs (Intel Xeon).", "r²SCAN+rVV10 points that relax a cluster, with the search for lower states, in the DFT code, 2 runs (53 atoms): 362 to 468 s each on 16 vCPUs (Intel Xeon).", "r²SCAN+rVV10 points that relax a cluster, with the search for lower states (first steps chosen on PET-MAD-S v1.6.0, corrected to them), in the DFT code (53 atoms): 319 s on 16 vCPUs (Intel Xeon).", "r²SCAN+rVV10 points that relax a cluster, with the search for lower states (first steps chosen on PET-OMat-S v1.0.0, corrected to them), in the DFT code (53 atoms): 347 s on 16 vCPUs (Intel Xeon).", "PBEsol points that relax a cluster, with the search for lower states, in the DFT code, 2 runs (53 atoms): 198 to 408 s each on 16 vCPUs (Intel Xeon).", "rev-vdW-DF2 points that relax a cluster, with the search for lower states, in the DFT code, 2 runs (53 atoms): 207 to 264 s each on 16 vCPUs (AMD EPYC, Intel Xeon).", "HSE06+D3(BJ) single point of a cluster on its slab, with the search for lower states, in the DFT code, 2 runs (53 atoms): 676 to 925 s each on 32 vCPUs (Intel Xeon).", "r²SCAN+rVV10 single points of a cluster lifted off its slab, with the search for lower states, in the DFT code, 2 runs (6 atoms): 156 to 215 s each on 8 vCPUs (Intel Xeon)."]}